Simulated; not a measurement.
{"property": "local vibrational modes of a defect", "host": "α-quartz SiO₂", "formula": "SiO2", "defect": "F on a site of O", "symbol": "F_O", "charge": "-1", "space_group_of_the_host": "P3_221", "series": ["Local modes of an atom on a site of O in α-quartz SiO₂", "Local modes of F_O in α-quartz SiO₂, by charge", "Local modes of F_O(-1) across hosts"], "method": "Every value is calculated by DFT, and not measured, in the plane-wave PAW program VASP 6.6.1, and is in the meta-GGA r²SCAN unless it's under another method's name. The cell has 72 sites, on the lattice of r²SCAN in our DFT code, with one mean-value k-point, a cutoff of 500 eV and the PAW files F_GW_new, O_GW_new and Si. Its charge has a uniform background, and its forces no correction for that. Each run began with a rough one in PBEsol, from neutral atoms, whose mismatch in charge can set off a BRMIX warning there. The form and spin that it starts from were the lowest at this charge in HSE06, in a search of many sites, shapes and spins in our DFT code, on an earlier build, in which this charge is stable for some Fermi levels. That leaves out states whose carrier spreads into the host's bands. Such a search misses a lower form in about 4% of cases. r²SCAN relaxed that start, and moved the light atom (F#1) by ±0.02 Å along three axes. The other force constants began as the perfect supercell's in r²SCAN, with guessed springs for new bonds. Those that a local mode needs were then calculated, by further moves along it, until at least 95% of it lay along calculated moves. That analysis is by our own code. To compare methods, the screened hybrid HSE06 and the GGAs PBEsol and RPBE were each set to relax the defect in that cell, and to move one light atom there along its stiffest axis. All keep that one lattice. Each method's own would change its values. There is no dispersion term, spin–orbit coupling, temperature or zero-point expansion of the lattice.", "lab_check": "For modes of heavier atoms, r²SCAN passed a check against 45 measured lines in semiconductors, with none in an oxide. It found no mode for one. Its harmonic values of the rest were 2.0% off on average and 9% at worst, and its changes between defects in one host were 8% off, with the right sign in 269 of the 270 that were over 3%. HSE06 was about 2% off, and PBEsol and RPBE 3 to 4% too low. Over both H and heavier atoms, 45 isotope shifts were 4.6% off. Most of the measured lines were read in abstracts, reviews and tables, and no mode in a gap of the host's bands was among them.", "known_error": "In 95 defects in oxides, nitrides and other crystals with wide gaps, a cell of about twice this size changed local modes by 0.5% on average and 2.6% at most, but for one that relaxed otherwise. A 2×2×2 k-mesh changed those of about 120 defects by 0.2% on average and 3% at most. Harder PAW files at 950 eV changed 115 defects' modes by 0.5% on average and 7% at most. Moving every atom changed three defects' by at most 0.2%. A mode near a band's edge can count as local in one cell and not in another, and one can be missed if it's weakly localised, above all in a gap, or if it lies mostly on a displaced neighbour. Under 1,000 cm⁻¹ HSE06's values, which come from its forces, are now and then rough. ", "definitions": "A local mode here lies outside the perfect crystal's phonon bands (over 1% above their top, or in a gap and 2.5% clear of them), and has at least 30% of its kinetic energy on the light atoms and their neighbours. The defect's other atoms may have modes of their own, which are given apart, and only where they were calculated and lie over 2% above the bands. The point group is that of the atoms within about 3 Å of the defect, to 0.05 Å. Modes that it makes degenerate are given as one, at their mean, since the cell's shape and its k-points can split them, and can lower the point group too. Wavenumbers are harmonic unless they're called anharmonic, and are for each element's commonest isotope. Whether a mode shows in infrared absorption or Raman scattering isn't calculated. A light atom's force constants and own wavenumbers are with every other atom held, along its three principal axes, and aren't lines of a spectrum. Its quartiles are those of the wavenumbers among which its kinetic energy along that axis is shared once all atoms move. Inside the host's bands these are rough, since they rest mostly on the perfect crystal's force constants, and are no sharp lines. A small v is a vacancy.", "structure_in_r²SCAN": {"shape": "One F lies between the sites, with 1 Si at 1.71 Å. A 2-fold site of O is empty, 1.57 Å from the F. Of the host's other atoms, these have drawn together: Si–Si from 3.06 to 2.40 Å.", "point_group": "C1", "atoms_Å": {"F#1": "0.000 0.000 0.000", "Si#2": "-1.221 -0.895 -0.794"}, "largest_force_left_eV/Å": 0.006}, "electrons_in_r²SCAN": {"net_spin_μB": 0, "least_gap_within_one_spin_at_the_k_point_eV": 5.3, "energies_of_other_net_spins_above_it_unrelaxed_eV": {"2 μB": 4.79}}, "top_of_the_host's_phonon_bands_in_r²SCAN": "1226 cm⁻¹, from the force constants of a perfect cell of 144 sites. Those lack the long-range field of the longest longitudinal optical waves, which may lie higher, or in a gap. Without that field a gap among the optical bands can also close, and a mode in it then isn't listed.", "local_modes": "In r²SCAN none was found about F#1, whose motion is shared among the host's own modes, or only weakly localised.", "light_atoms_in_r²SCAN": [{"atom": "F#1", "neighbours_Å": {"Si#2": 1.71}, "principal_axes": [{"axis": "-0.74 -0.49 -0.46", "force_constant_eV/Å²": 19.7, "own_wavenumber_cm⁻¹": 532, "quartiles_cm⁻¹": [450, 560, 560]}, {"axis": "-0.67 0.52 0.53", "force_constant_eV/Å²": 5.56, "own_wavenumber_cm⁻¹": 282, "quartiles_cm⁻¹": [170, 210, 320]}, {"axis": "0.03 -0.70 0.71", "force_constant_eV/Å²": 4.9, "own_wavenumber_cm⁻¹": 265, "quartiles_cm⁻¹": [140, 220, 250]}]}], "own_wavenumber_of_F#1_along_its_stiffest_axis": {"by_method_cm⁻¹": {"r²SCAN": 532, "HSE06": 542, "PBEsol": 518, "RPBE": 514}, "methods'_range_as_%_of_their_mean": 5.2}, "bonds_by_method_Å": {"F#1–Si#2": {"r²SCAN": 1.71, "HSE06": 1.701, "PBEsol": 1.716, "RPBE": 1.726}}, "host_crystal": {"primitive_cell_Å": ["4.9192 0.0000 0.0000", "-2.4596 4.2602 0.0000", "0.0000 0.0000 5.4160"], "supercell_matrices": {"72 sites": [[-1, -2, -1], [1, 2, -1], [2, 0, -1]]}}, "run_times": ["r²SCAN relaxation, force constants and local modes, in VASP, in the small cell (72 atoms): 951 s on 16 vCPUs (Intel Xeon).", "HSE06 relaxation and displacements, in VASP, in the small cell (72 atoms): 1,796 s on 16 vCPUs (Intel Xeon).", "PBEsol relaxation and displacements, in VASP, in the small cell (72 atoms): 521 s on 16 vCPUs (AMD EPYC).", "RPBE relaxation and displacements, in VASP, in the small cell (72 atoms): 377 s on 16 vCPUs (Intel Xeon).", "r²SCAN single point at another spin, in VASP, in the small cell (72 atoms): 76 s on 16 vCPUs (Intel Xeon)."]}